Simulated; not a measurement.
{"material": "I4/mmm Ba₂SnO₄(001) on F-43m TaRuSb(110)", "family": "junctions of semiconductors and insulators", "design": {"substrate": "TaRuSb", "film": "Ba2SnO4", "fit": 1}, "method": "One abrupt interface between two stoichiometric slabs in vacuum, at 0 K, with the film strained to the substrate. Indices are on the axes of each space group's standard setting. Each crystal was relaxed beforehand in r²SCAN+rVV10 in VASP. The learned potential PET-MAD ranked its faces and endings, and with D3 chose the arrangement, and but for magnetic metals and some other magnets set the film's thinning and inner displacements and each slab's far face, which DFT holds as they are. r²SCAN+rVV10 in our DFT code (PAW, 480 eV, dipole correction) relaxed up to 6 Å on each side of the interface, and the same atoms of each slab alone, for up to three pairs of endings. The values are those of the pair with the highest work of separation less the cost of its two cuts, which is the potential's less what the bare slabs gain in DFT. Band edges are those of the unstrained bulk crystals in HSE06, plus any spin–orbit shift from r²SCAN in VASP, lined up by the atoms' potentials in each slab's middle, and followed to the interface along any field there.", "check_against_measurements": {"summary": "The valence offsets were compared with published measurements on 103 pairs, whatever face was measured, and the conduction offsets on 40, many of them derived from measured gaps. They were 0.91 and 0.93 eV off (root mean square). Half of the valence offsets were within 0.38 eV, but 19 missed by over 1 eV, and the worst by 3.9 eV. Sorted afterwards, those with a face that is said to be made neutral by a partly filled plane, or with a warning of a field, did no better than predicting no change, and those with a gap of over 6 eV were about 1.2 eV off. The work and the dipole are unchecked. About a fifth of the library was added after this comparison: most of its magnets, ordered alloys and semimetals, every crystal of over 24 atoms, and those with Pr, Nd or a noble gas.", "properties": {"valence offset": {"bar": "missed, with a mean error in a change of 0.92 eV, against a bar of 0.35 and 1.76 for predicting no change", "least_change_taken_as_resolved": "0.95 eV"}, "conduction offset": {"bar": "missed, with a mean error in a change of 0.70 eV, against a bar of 0.35 and 1.42 for predicting no change", "least_change_taken_as_resolved": "0.95 eV"}}}, "known_limit": "Our DFT code often warns that a k-mesh, which is shifted off Γ, lacks the crystal's symmetry. For 107 bulk crystals with that warning, the HSE06 gaps were within 0.1 eV of VASP's. Its effect on the slabs is untested.", "warnings": ["Nothing tests how far the two crystals would react in time, or whether this interface could be grown. Other faces, endings or oxygen contents can give very different values."], "caution": "Some of these results are doubtful; see the notes after them.", "substrate": {"formula": "TaRuSb", "space_group": "F-43m", "lattice_lengths_A": [6.141, 6.141, 6.141], "face": "(110)", "cells_in_the_ending": 1, "outer_planes_before_relaxing": "TaRuSb, TaRuSb at 2.2 Å", "on_the_relaxed_bare_face": "each element's outermost atom lies at a depth of 0.0 Å for Sb, 0.4 Å for Ru and 0.4 Å for Ta", "hse06_gap_eV": 1.25, "r2scan_rvv10_gap_without_spin_orbit_coupling_eV": 0.86, "spin_orbit_coupling_included": true, "bare_ionisation_energy_eV": 4.77, "bare_electron_affinity_eV": 3.52}, "film": {"formula": "Ba2SnO4", "space_group": "I4/mmm", "lattice_lengths_A": [4.144, 4.144, 13.277], "face": "(001)", "cells_in_the_ending": 1, "outer_planes_before_relaxing": "BaO, SnO₂ at 2.1 Å", "on_the_relaxed_bare_face": "each element's outermost atom lies at a depth of 0.0 Å for O, 0.1 Å for Ba and 2.0 Å for Sn", "note": "The lattice lengths are the unstrained crystal's, and the bare levels the strained film's.", "hse06_gap_eV": 4.42, "r2scan_rvv10_gap_without_spin_orbit_coupling_eV": 3.47, "spin_orbit_coupling_included": true, "bare_ionisation_energy_eV": 4.95, "bare_electron_affinity_eV": 0.52}, "fit": "3 cells of Ba₂SnO₄(001) on 2 of TaRuSb(110), with [010] along [1-10], in 53.3 Å² and 129 atoms; the film is strained by +4.8% and −1.2% in the plane and −1.0% along its normal", "values": {"valence_offset_eV": -3.16, "conduction_offset_eV": 0.01, "work_of_separation_J_per_m2": 1.63, "shortest_distance_across_A": 1.81, "interface_dipole_eV": -2.98, "alignment": "between types I and II, as the two conduction edges are nearly level"}, "standard_errors": {}, "definitions": {"valence_offset_eV": "The film's valence edge less the substrate's.", "conduction_offset_eV": "The film's conduction edge less the substrate's.", "work_of_separation_J_per_m2": "The energy to part the interface into two relaxed slabs, with the film still strained.", "shortest_distance_across_A": "The shortest distance between an atom of the substrate and one of the film.", "interface_dipole_eV": "How far joining raises the film's levels against the substrate's, from where a common vacuum level puts them."}, "search": ["the learned potential PET-MAD, with D3's dispersion, relaxed 32 placings, and has a work of separation of 1.93 J/m² for this one", "TaRuSb ends, before relaxing and in one cell of its face, in TaRuSb, TaRuSb at 2.2 Å", "Ba₂SnO₄ ends, before relaxing and in one cell of its face, in BaO, SnO₂ at 2.1 Å"], "other_endings": [], "bonding": "shortest distance across 1.81 Å (O–Ta, the film's atom first); contacts within 1.17 times their covalent radii and 0.7 Å of both atoms' shortest: O–Ta 3.8 per nm² at 1.81–1.92 Å, Ba–Ru 5.6 per nm² at 3.07–3.93 Å, Ba–Sb 3.8 per nm² at 3.48 Å", "structure": {"cell_A": [[4.342, 0.0, 0.0], [0.0, 12.281, 0.0], [0.0, 0.0, 56.0]], "symbols": "Ta Ru Sb Ta Ru Sb Ta Ru Sb Ta Ru Sb Ta Ru Sb Ta Ru Sb Ta Ru Sb Ta Ru Sb Ta Ru Sb Ta Ru Sb Ta Ru Sb Ta Ru Sb Ta Ru Sb Ta Ru Sb Ta Ru Sb Ta Ru Sb Ta Ru Sb Ta Ru Sb Ta Ru Sb Ta Ru Sb Ta Ru Sb Ta Ru Sb O Ba Sn O O Ba O O Ba Sn O O Ba O O Ba Sn O O Ba O O Ba Sn O O Ba O O Ba Sn O O Ba O O Ba Sn O O Ba O O Ba Sn O O Ba O O Ba Sn O O Ba O O Ba Sn O O Ba O", "substrate_atoms": 66, "positions_from_the_learned_potential_A": [[0.0, 12.28, 7.29], [2.18, 4.65, 7.29], [0.0, 2.97, 6.97], [2.17, 3.09, 9.26], [4.34, 1.5, 9.33], [2.17, 0.02, 9.38], [0.0, 12.27, 11.52], [2.17, 4.61, 11.5], [0.0, 3.07, 11.47], [2.17, 3.07, 13.65], [0.0, 1.54, 13.65], [2.17, 0.0, 13.65], [0.0, 0.0, 15.82], [2.17, 4.61, 15.82], [0.0, 3.07, 15.82], [2.17, 3.07, 18.0], [0.0, 1.54, 18.0], [2.17, 0.0, 18.0], [0.0, 0.0, 20.17], [2.17, 4.61, 20.17], [0.0, 3.07, 20.17], [2.17, 3.07, 22.34], [0.0, 1.54, 22.34], [2.17, 0.0, 22.34], [4.34, 0.0, 24.5], [2.17, 4.59, 24.51], [4.34, 3.06, 24.52], [2.17, 3.07, 26.7], [4.34, 1.52, 26.67], [2.17, 0.01, 26.61], [4.34, 11.95, 28.67], [2.17, 4.56, 28.73], [0.0, 3.05, 28.87], [0.0, 6.14, 7.29], [2.18, 10.79, 7.29], [0.0, 9.11, 6.97], [2.17, 9.23, 9.26], [4.34, 7.64, 9.33], [2.17, 6.16, 9.38], [0.0, 6.13, 11.52], [2.17, 10.75, 11.5], [0.0, 9.21, 11.47], [2.17, 9.21, 13.65], [0.0, 7.68, 13.65], [2.17, 6.14, 13.65], [0.0, 6.14, 15.82], [2.17, 10.75, 15.82], [0.0, 9.21, 15.82], [2.17, 9.21, 18.0], [0.0, 7.68, 18.0], [2.17, 6.14, 18.0], [0.0, 6.14, 20.17], [2.17, 10.75, 20.17], [0.0, 9.21, 20.17], [2.17, 9.21, 22.34], [0.0, 7.68, 22.34], [2.17, 6.14, 22.34], [0.0, 6.13, 24.52], [2.17, 10.75, 24.47], [4.34, 9.22, 24.48], [2.17, 9.16, 26.61], [4.34, 7.65, 26.59], [2.17, 6.15, 26.7], [4.34, 6.01, 29.04], [2.17, 10.57, 28.6], [0.0, 9.0, 28.9], [0.0, 6.63, 49.03], [2.18, 4.58, 48.91], [0.0, 6.63, 47.0], [2.18, 6.63, 47.01], [0.0, 4.58, 46.99], [2.17, 4.58, 45.09], [0.0, 6.63, 44.95], [2.18, 4.58, 42.5], [0.01, 6.63, 42.36], [2.18, 4.58, 40.44], [0.01, 4.58, 40.44], [2.18, 6.62, 40.44], [0.01, 2.53, 38.52], [2.18, 4.58, 38.38], [0.01, 6.84, 35.95], [2.17, 4.55, 35.83], [0.0, 6.63, 33.97], [2.18, 6.58, 33.74], [0.01, 4.66, 33.9], [2.18, 4.42, 31.89], [0.0, 2.67, 31.96], [0.0, 2.53, 49.03], [2.18, 0.49, 48.91], [0.0, 2.54, 47.0], [2.18, 2.53, 47.01], [0.0, 0.49, 46.99], [2.17, 0.48, 45.09], [0.0, 2.54, 44.95], [2.18, 0.48, 42.5], [0.01, 2.53, 42.36], [2.18, 0.48, 40.44], [0.01, 0.48, 40.44], [2.18, 2.53, 40.44], [0.01, 10.72, 38.52], [2.18, 0.48, 38.38], [0.01, 2.63, 35.96], [2.18, 0.48, 35.76], [0.0, 2.55, 33.94], [2.18, 2.55, 33.96], [0.01, 0.51, 34.01], [2.17, 0.75, 31.75], [0.0, 0.25, 30.38], [0.0, 10.72, 49.03], [2.18, 8.67, 48.91], [0.0, 10.72, 47.0], [2.18, 10.72, 47.01], [0.0, 8.68, 46.99], [2.17, 8.67, 45.09], [0.0, 10.72, 44.95], [2.18, 8.67, 42.5], [0.01, 10.72, 42.36], [2.18, 8.67, 40.44], [0.01, 8.67, 40.44], [2.18, 10.72, 40.44], [0.01, 6.62, 38.52], [2.18, 8.67, 38.38], [0.0, 10.48, 35.79], [2.17, 8.72, 35.8], [0.0, 10.7, 33.74], [2.18, 10.68, 33.45], [0.0, 8.48, 33.25], [2.17, 8.34, 31.64], [4.33, 6.29, 30.89]], "relaxed_positions_A": [[0.0, 12.28, 7.29], [2.18, 4.65, 7.29], [0.0, 2.97, 6.97], [2.17, 3.09, 9.26], [4.34, 1.5, 9.33], [2.17, 0.02, 9.38], [0.0, 12.27, 11.52], [2.17, 4.61, 11.5], [0.0, 3.07, 11.47], [2.17, 3.07, 13.65], [0.0, 1.54, 13.65], [2.17, 0.0, 13.65], [0.0, 0.0, 15.82], [2.17, 4.61, 15.82], [0.0, 3.07, 15.82], [2.17, 3.07, 18.0], [0.0, 1.54, 18.0], [2.17, 0.0, 18.0], [0.0, 0.0, 20.17], [2.17, 4.61, 20.17], [0.0, 3.07, 20.17], [2.17, 3.07, 22.34], [0.0, 1.54, 22.34], [2.17, 0.0, 22.34], [4.34, 0.01, 24.5], [2.17, 4.6, 24.54], [4.34, 3.07, 24.51], [2.17, 3.1, 26.72], [4.34, 1.56, 26.72], [2.17, 0.03, 26.61], [4.34, 11.94, 28.67], [2.17, 4.65, 28.79], [0.0, 3.16, 28.79], [0.0, 6.14, 7.29], [2.18, 10.79, 7.29], [0.0, 9.11, 6.97], [2.17, 9.23, 9.26], [4.34, 7.64, 9.33], [2.17, 6.16, 9.38], [0.0, 6.13, 11.52], [2.17, 10.75, 11.5], [0.0, 9.21, 11.47], [2.17, 9.21, 13.65], [0.0, 7.68, 13.65], [2.17, 6.14, 13.65], [0.0, 6.14, 15.82], [2.17, 10.75, 15.82], [0.0, 9.21, 15.82], [2.17, 9.21, 18.0], [0.0, 7.68, 18.0], [2.17, 6.14, 18.0], [0.0, 6.14, 20.17], [2.17, 10.75, 20.17], [0.0, 9.21, 20.17], [2.17, 9.21, 22.34], [0.0, 7.68, 22.34], [2.17, 6.14, 22.34], [0.0, 6.15, 24.54], [2.17, 10.76, 24.47], [4.34, 9.22, 24.49], [2.17, 9.2, 26.64], [4.34, 7.67, 26.62], [2.17, 6.19, 26.72], [4.34, 6.09, 29.19], [2.17, 10.59, 28.61], [0.0, 9.0, 28.97], [-0.0, 6.6, 48.97], [2.17, 4.55, 48.85], [0.0, 6.6, 46.95], [2.17, 6.6, 46.95], [-0.0, 4.55, 46.93], [2.17, 4.55, 45.03], [0.0, 6.6, 44.89], [2.17, 4.55, 42.44], [0.0, 6.6, 42.3], [2.17, 4.55, 40.38], [0.0, 4.55, 40.38], [2.17, 6.6, 40.38], [0.0, 2.5, 38.47], [2.17, 4.55, 38.33], [0.0, 6.81, 35.89], [2.17, 4.53, 35.75], [0.0, 6.59, 33.88], [2.17, 6.57, 33.72], [0.0, 4.62, 33.97], [2.17, 4.41, 31.85], [0.0, 2.65, 31.95], [-0.0, 2.5, 48.97], [2.17, 0.46, 48.85], [0.0, 2.51, 46.95], [2.17, 2.5, 46.95], [-0.0, 0.46, 46.93], [2.17, 0.46, 45.03], [0.0, 2.51, 44.89], [2.17, 0.46, 42.44], [0.0, 2.5, 42.3], [2.17, 0.46, 40.38], [0.0, 0.46, 40.38], [2.17, 2.5, 40.38], [0.0, 10.69, 38.47], [2.17, 0.46, 38.33], [0.0, 2.56, 35.94], [2.17, 0.43, 35.68], [0.0, 2.52, 33.91], [2.17, 2.51, 33.96], [0.0, 0.46, 33.95], [2.17, 0.75, 31.69], [0.0, 0.15, 30.42], [-0.0, 10.69, 48.97], [2.17, 8.64, 48.85], [0.0, 10.69, 46.95], [2.17, 10.69, 46.95], [-0.0, 8.65, 46.93], [2.17, 8.64, 45.03], [0.0, 10.7, 44.89], [2.17, 8.64, 42.44], [0.0, 10.69, 42.3], [2.17, 8.64, 40.38], [0.0, 8.64, 40.38], [2.17, 10.69, 40.38], [0.0, 6.6, 38.47], [2.17, 8.64, 38.33], [0.0, 10.49, 35.79], [2.17, 8.67, 35.69], [0.0, 10.68, 33.74], [2.17, 10.65, 33.49], [0.0, 8.52, 33.35], [2.17, 8.36, 31.61], [4.34, 6.19, 31.11]], "largest_force_eV_per_A": 0.035}, "notes_on_the_results": {"warnings": ["Alone, the slab of TaRuSb has states deep in its gap, as a face that isn't fully reconstructed does. Its bare levels, the dipole and the work may therefore be far from a real surface's, and so may the line-up where the crystals hardly bond.", "The joined cell has next to no gap in r²SCAN, so the offsets depend on how the states there are filled.", "The joined cell has rearranged, moving an atom of O in Ba₂SnO₄ by 2.2 Å, and another search could end elsewhere.", "The crystals have begun to react or mix, and the values include that. These atoms have lost at least half of their shortest bonds to their own crystal, and are bonded to the other: 2 O of Ba₂SnO₄ (from Sn to Ta)."]}, "run_times": ["structure search with the learned potential PET-MAD and D3 (129 atoms): 338 s on 16 vCPUs (AMD EPYC).", "r²SCAN+rVV10 potentials and edges of a bulk crystal in our DFT code, 2 runs (3 to 7 atoms): 5 s each on 16 vCPUs (AMD EPYC).", "HSE06 band edges of a bulk crystal in our DFT code, 2 runs (3 to 7 atoms): 8 s each on 16 vCPUs (AMD EPYC, Intel Xeon).", "r²SCAN+rVV10 relaxation of a slab in our DFT code (129 atoms): 1,918 s on 16 vCPUs (Intel Xeon).", "r²SCAN+rVV10 single point of a slab in our DFT code, 3 runs (63 to 129 atoms): 30 to 858 s each on 16 vCPUs (Intel Xeon).", "r²SCAN+rVV10 relaxation of a slab in our DFT code, 2 runs (63 to 66 atoms): 43 to 137 s each on 16 vCPUs (Intel Xeon)."]}